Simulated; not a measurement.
{"title": "Ordered monolayers of R–PO(OH)₂ (R = pentafluorophenyl) on bare Ru(0001)", "method": "Plane-wave PAW DFT in VASP 6.6.1, at 0 K with no vibrations. rev-vdW-DF2 relaxed the structures, and r²SCAN+rVV10, optB88-vdW and BEEF-vdW are single points on those. The three vdW-DFs use VASP's recommended PAW datasets at 500 eV, and r²SCAN+rVV10 harder ones at 600 eV. The single points have real-space projectors, a dipole correction and on a metal a finer mesh of k-points than the relaxations. Smearing is Gaussian, of 0.15 eV on a metal and otherwise 0.03, and energies are extrapolated to none. At each density, rigid molecules with extended chains were packed from random starts, the learned potential PET-MAD-S with D3 relaxed and varied the best of those, and DFT relaxed the lowest few. The free molecule is the lowest of up to four conformers, with its chain extended. A second search on the potential began from the lowest arrangements of the heads and their protons that it had found with ethyl tails. Further searches started with a ring lying flat on the face, and at each density also with an upright molecule beside it. That one had to stay bound to the face.", "known_errors": "This kind of calculation missed our marks against measured monolayers, each of which was compared at its measured density, or else at the one with the lowest energy per molecule. For 33 layers the change of work function was off by 0.5 to 0.6 eV (69 to 87%, by the functional), mostly too negative, which is about as poor as guessing one value. Only 8 of those were measured from a clean face, and there rev-vdW-DF2 was off by 0.4 eV (56%). The tilts of 22 were off by 23° (109%), mostly too large. The thicknesses of 13 were off by 18%, and the densities of 18 by 19%, both mostly too small. The energies are unchecked. A second, harder search of 55 random layers found a packing over 0.1 eV lower for 3 of them, by up to 0.3 eV (16%). It moved their changes of work function, which depend strongly on the packing, by about 0.14 eV (12%) on average, and by up to 1.6 eV. Finer k-points moved 16 layers' energies by at most 0.02 eV (0.3% on average). The layer is a perfect crystal with at most three molecules in its cell, on a flat face. So small a cell can space the heads unevenly, which overstates a layer's crowding. A real layer has disordered chains, domains and pinholes, and may rebuild the face, as thiolates do on Cu, Ag and Au by binding adatoms. The search started from the stated form of the head, with acidic protons free to move, so another form may be lower. No barrier to forming the layer, or to its falling apart, was calculated. The energies leave out the entropy that a gas loses on binding, and any solvent, so they don't by themselves say which density forms. ", "face": {"name": "bare Ru(0001)", "made": "The slab was cut from the bulk crystal, with 4 atomic layers. The lowest 2 are held at the bulk's places. It keeps the lattice constants of r²SCAN+rVV10, and was relaxed again in each layer's own cell."}, "molecule": {"formula": "C₆H₂F₅O₃P", "smiles": "OP(=O)(O)c1c(F)c(F)c(F)c(F)c1F", "R": "pentafluorophenyl"}, "equation": "R–PO(OH)₂ → RPO₃H* + ½ H₂", "notation": "* marks what is on the face, and a negative energy is downhill from the clean face and the gas. A tilt is from the face's normal, and the thickness runs from the clean face's highest atom to each molecule's highest, both other than H, and is averaged over the cell's molecules. The change of work function is that of the vacuum level over the face, against that under the slab.", "layers": [{"molecules_per_nm²": 3.97, "area_per_molecule_Å²": 25.2, "molecules_in_the_cell": 2, "k_points": "4×9", "energy_of_the_equation_per_molecule_eV": {"rev-vdW-DF2": -2.56, "r²SCAN+rVV10": -2.93, "optB88-vdW": -2.84, "BEEF-vdW": -1.99}, "energy_per_area_in_rev-vdW-DF2_eV_per_nm²": -10.2, "change_of_work_function_eV": {"rev-vdW-DF2": -0.76, "r²SCAN+rVV10": -0.77, "optB88-vdW": -0.69, "BEEF-vdW": -0.51}, "work_function_of_the_clean_slab_eV": {"rev-vdW-DF2": 5.34, "r²SCAN+rVV10": 5.17, "optB88-vdW": 5.32, "BEEF-vdW": 5.24}, "tilt_of_each_tail_degrees": [14, 3], "thickness_Å": 8.6, "each_molecule's_bonds_to_the_face_Å": ["O–Ru 2.13, O–Ru 2.19, O–Ru 2.41", "O–Ru 2.20, O–Ru 2.21, O–Ru 2.30"], "packings_relaxed_with_the_potential": 240, "DFT's_other_packings_above_it_eV_per_molecule": [0.07, 0.08, 0.08]}, {"molecules_per_nm²": 3.17, "area_per_molecule_Å²": 31.5, "molecules_in_the_cell": 2, "k_points": "3×9", "energy_of_the_equation_per_molecule_eV": {"rev-vdW-DF2": -2.5, "r²SCAN+rVV10": -2.89, "optB88-vdW": -2.73, "BEEF-vdW": -1.86}, "energy_per_area_in_rev-vdW-DF2_eV_per_nm²": -7.9, "change_of_work_function_eV": {"rev-vdW-DF2": -0.8, "r²SCAN+rVV10": -0.83, "optB88-vdW": -0.74, "BEEF-vdW": -0.58}, "work_function_of_the_clean_slab_eV": {"rev-vdW-DF2": 5.37, "r²SCAN+rVV10": 5.16, "optB88-vdW": 5.32, "BEEF-vdW": 5.23}, "tilt_of_each_tail_degrees": [4, 3], "thickness_Å": 8.7, "each_molecule's_bonds_to_the_face_Å": ["O–Ru 2.14, O–Ru 2.21, O–Ru 2.36", "O–Ru 2.15, O–Ru 2.21, O–Ru 2.35"], "packings_relaxed_with_the_potential": 238, "DFT's_other_packings_above_it_eV_per_molecule": [0.08]}, {"molecules_per_nm²": 2.65, "area_per_molecule_Å²": 37.8, "molecules_in_the_cell": 2, "k_points": "5×5", "energy_of_the_equation_per_molecule_eV": {"rev-vdW-DF2": -2.72, "r²SCAN+rVV10": -3.11, "optB88-vdW": -2.74, "BEEF-vdW": -1.53}, "energy_per_area_in_rev-vdW-DF2_eV_per_nm²": -7.2, "change_of_work_function_eV": {"rev-vdW-DF2": 0.54, "r²SCAN+rVV10": 0.61, "optB88-vdW": 0.62, "BEEF-vdW": 0.81}, "work_function_of_the_clean_slab_eV": {"rev-vdW-DF2": 5.37, "r²SCAN+rVV10": 5.17, "optB88-vdW": 5.32, "BEEF-vdW": 5.24}, "tilt_of_each_tail_degrees": [90, 14], "thickness_Å": 6.4, "each_molecule's_bonds_to_the_face_Å": ["O–Ru 2.10, O–Ru 2.12, C–Ru 2.15, C–Ru 2.16, C–Ru 2.16, C–Ru 2.16, C–Ru 2.18, C–Ru 2.22, C–Ru 2.69", "O–Ru 2.09, O–Ru 2.23, O–Ru 2.28"], "packings_relaxed_with_the_potential": 209, "doubts": ["Some of these results are doubtful; see the notes after them."], "notes_on_the_results": {"doubts": ["A ring has leant over, and binds the metal through its own carbons, so its values are unlike an upright layer's, which in BEEF-vdW is often the lower."]}}], "between_the_densities": {"molecules_per_nm²_with_the_lowest_energy_per_molecule": {"rev-vdW-DF2": 2.65, "r²SCAN+rVV10": 2.65, "optB88-vdW": 3.97, "BEEF-vdW": 3.97}, "one_density_is_within_0.05_eV_of_the_lowest_in_every_method": false, "energy_of_each_added_molecule_eV": {"from 2.65 to 3.17 per nm²": {"rev-vdW-DF2": -1.4, "r²SCAN+rVV10": -1.8, "optB88-vdW": -2.7, "BEEF-vdW": -3.5}, "from 3.17 to 3.97 per nm²": {"rev-vdW-DF2": -2.8, "r²SCAN+rVV10": -3.1, "optB88-vdW": -3.3, "BEEF-vdW": -2.5}}, "note": "An added molecule's energy is a small difference between two layers, which magnifies their errors several times."}, "structure_of_one_layer": {"molecules_per_nm²": 3.97, "cell_Å": [[-10.788, 0.0, 0.0], [0.0, -4.671, 0.0], [0.0, 0.0, 36.0]], "atoms_Å": ["Ru -9.44 -0.78 1.00 held", "Ru -8.09 -1.56 3.13 held", "Ru -9.44 -0.78 5.28", "Ru -8.04 -1.57 7.32", "Ru -6.74 -0.78 1.00 held", "Ru -5.39 -1.56 3.13 held", "Ru -6.74 -0.79 5.25", "Ru -5.42 -1.56 7.28", "Ru -8.09 -3.11 1.00 held", "Ru -6.74 -3.89 3.13 held", "Ru -8.10 -3.13 5.26", "Ru -6.71 -3.90 7.29", "Ru -4.05 -0.78 1.00 held", "Ru -2.70 -1.56 3.13 held", "Ru -4.04 -0.79 5.26", "Ru -2.72 -1.57 7.33", "Ru -5.39 -3.11 1.00 held", "Ru -4.05 -3.89 3.13 held", "Ru -5.40 -3.12 5.25", "Ru -4.09 -3.91 7.33", "Ru -1.35 -0.78 1.00 held", "Ru 0.00 -1.56 3.13 held", "Ru -1.35 -0.78 5.30", "Ru 0.01 -1.56 7.35", "Ru -2.70 -3.11 1.00 held", "Ru -1.35 -3.89 3.13 held", "Ru -2.69 -3.12 5.28", "Ru -1.35 -3.90 7.36", "Ru 0.00 -3.11 1.00 held", "Ru -9.44 -3.89 3.13 held", "Ru -0.00 -3.12 5.29", "Ru -9.42 -3.90 7.34", "O -9.41 0.68 9.53", "P -9.11 -0.74 10.01", "O -7.88 -1.43 9.44", "O -10.44 -1.61 9.73", "C -8.80 -0.68 11.79", "C -9.41 -1.50 12.74", "F -10.34 -2.42 12.38", "C -9.10 -1.43 14.10", "F -9.72 -2.24 14.98", "C -8.12 -0.54 14.54", "F -7.79 -0.47 15.83", "C -7.46 0.27 13.61", "F -6.50 1.12 14.02", "C -7.80 0.19 12.26", "F -7.13 0.98 11.40", "H -10.26 -2.60 9.83", "O -2.99 -1.66 9.53", "P -2.71 -3.08 10.03", "O -1.44 -3.75 9.55", "O -4.00 -3.98 9.62", "C -2.79 -3.05 11.84", "C -3.68 -2.21 12.51", "F -4.52 -1.39 11.83", "C -3.75 -2.15 13.90", "F -4.60 -1.31 14.51", "C -2.93 -2.98 14.67", "F -2.99 -2.95 16.00", "C -2.05 -3.86 14.03", "F -1.27 -4.68 14.76", "C -2.00 -3.89 12.64", "F -1.15 -4.78 12.08", "H -3.77 -4.97 9.75"]}, "run_times": ["rev-vdW-DF2 relaxation of a molecule in VASP, with the learned potential PET-MAD-S choosing the steps, 3 runs (17 atoms): 539 to 805 s each on 32 vCPUs (AMD EPYC).", "single points of a molecule in VASP, in rev-vdW-DF2, optB88-vdW, BEEF-vdW (17 atoms): 425 s on 32 vCPUs (AMD EPYC).", "single points of a molecule in VASP, in r²SCAN+rVV10 (17 atoms): 292 s on 32 vCPUs (AMD EPYC).", "rev-vdW-DF2 relaxation of a molecule in VASP, with the learned potential PET-MAD-S choosing the steps (2 atoms): 160 s on 8 vCPUs (AMD EPYC).", "single points of a molecule in VASP, in rev-vdW-DF2, optB88-vdW, BEEF-vdW (2 atoms): 206 s on 8 vCPUs (AMD EPYC).", "single points of a molecule in VASP, in r²SCAN+rVV10 (2 atoms): 183 s on 8 vCPUs (AMD EPYC).", "search over packings with the learned potential PET-MAD-S and D3, 15 runs (56 to 80 atoms): 215 to 666 s each on 32 vCPUs (AMD EPYC, Intel Xeon).", "rev-vdW-DF2 relaxation in VASP, with the learned potential PET-MAD-S choosing the steps, 9 runs (64 to 80 atoms): 1,611 to 5,218 s each on 32 vCPUs (AMD EPYC, Intel Xeon).", "rev-vdW-DF2 relaxation in VASP, with the learned potential PET-MAD-S choosing the steps, 16 runs (24 to 48 atoms): 989 to 9,583 s each on 16 vCPUs (AMD EPYC, Intel Xeon).", "single points in VASP, in rev-vdW-DF2, optB88-vdW, BEEF-vdW, 6 runs (64 to 80 atoms): 4,667 to 11,341 s each on 32 vCPUs (AMD EPYC, Intel Xeon).", "single points in VASP, in rev-vdW-DF2, optB88-vdW, BEEF-vdW, 6 runs (32 to 48 atoms): 4,473 to 9,589 s each on 16 vCPUs (AMD EPYC, Intel Xeon).", "single points in VASP, in r²SCAN+rVV10, 6 runs (32 to 80 atoms): 3,681 to 9,715 s each on 32 vCPUs (AMD EPYC, Intel Xeon).", "single points in VASP, in rev-vdW-DF2, with spin, 3 runs (64 to 80 atoms): 1,424 to 3,191 s each on 32 vCPUs (AMD EPYC, Intel Xeon).", "search over packings with the learned potential PET-MAD-S and D3, 7 runs (36 to 40 atoms): 116 to 303 s each on 16 vCPUs (AMD EPYC, Intel Xeon)."]}